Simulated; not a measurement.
{"series": "Adsorption of F2 on β-Ga₂O₃(010)", "what_changes": "how the surface is ended", "about": "These values are gathered from the members' own records, and the series may have further members that aren't given here. A pair of members is compared in the methods that have both. The methods disagree on it if two put it in opposite orders, each by more than any stated margin, and it's otherwise too close to tell if one is within that margin. Signs are counted likewise. A percentage is null where the mean size is within the margin. Agreement between methods doesn't show that they're right.", "quantities": [{"quantity": "adsorption energy, in eV", "methods_and_checks": ["Plane-wave PAW DFT, with one adsorbate in a periodic slab's cell. A learned potential proposed the poses, r²SCAN+rVV10 relaxed the best, and the other functionals took its lowest structure, which they relaxed again on metals and left as it was elsewhere, so another form may be lower in them. Each value is for the lowest structure found in which the adsorbate stays whole, counted from the clean slab and the free adsorbate, and is negative for binding. A member that reacted in every start, or in effect in its lowest structure, is missing. Reactions weren't searched for and no barrier was calculated, so a member with no remark on a lower product may be only metastable too. Members can also differ in their cell, as each one's coverage shows, and unlike surfaces in their slab's thickness and in how fully they're ended."], "members": [{"member": "bare β-Ga₂O₃(010)", "note": "0.7 per nm²; F partly bonded to the surface's Ga at 2.36 Å; counted from a metastable form of the clean slab; the search also met a lower product of a reaction, at -5.90 eV in r²SCAN+rVV10; that product may have a partly filled band, so its energy may depend more than usual on the coverage; its class is unchecked against measurements", "r²SCAN+rVV10": -0.24, "rev-vdW-DF2": -0.17, "RPBE-D3": -0.06, "HSE06-D3": -0.03, "ωB97M-V": -0.08}, {"member": "fluorinated β-Ga₂O₃(010), with 2.9 terminal F and 8.7 bridging F per nm²", "note": "0.7 per nm²; F partly bonded to the surface's Ga at 2.35 Å; counted from a metastable form of the clean slab; the search also met a lower product of a reaction, at -1.56 eV in r²SCAN+rVV10; its class is unchecked against measurements", "r²SCAN+rVV10": -0.38, "rev-vdW-DF2": -0.26, "RPBE-D3": -0.06, "HSE06-D3": -0.04, "ωB97M-V": -0.15}, {"member": "hydroxylated β-Ga₂O₃(010), with 5.8 terminal OH and 5.8 bridging OH per nm²", "note": "0.7 per nm²; F partly bonded to the surface's O at 1.87 Å, hydrogen-bonded, with 1 F–F bond much stretched; counted from a metastable form of the clean slab; the search also met a lower product of a reaction, at -2.46 eV in r²SCAN+rVV10; its class is unchecked against measurements; its own record has a doubt", "r²SCAN+rVV10": -0.54, "rev-vdW-DF2": -0.68, "RPBE-D3": -0.49, "HSE06-D3": 0.09, "ωB97M-V": 0.41}], "agreement": {"margin": 0.05, "all methods": {"on_each_member's_sign": {"agree": 0, "disagree": 1, "too_close_to_tell": 2}, "on_each_pair's_order": {"agree": 0, "disagree": 2, "too_close_to_tell": 1}}, "rev-vdW-DF2 against r²SCAN+rVV10": {"on_each_member's_sign": {"agree": 3, "disagree": 0}, "on_each_pair's_order": {"agree": 3, "disagree": 0}, "mean_difference": 0.0167, "mean_absolute_difference_as_percent_of_the_mean_size": 28.4, "mean_absolute_difference_in_changes_between_members_as_percent_of_their_mean_size": 86.7}, "RPBE-D3 against r²SCAN+rVV10": {"on_each_member's_sign": {"agree": 3, "disagree": 0}, "on_each_pair's_order": {"agree": 2, "disagree": 0, "too_close_to_tell": 1}, "mean_difference": 0.183, "mean_absolute_difference_as_percent_of_the_mean_size": 47.4, "mean_absolute_difference_in_changes_between_members_as_percent_of_their_mean_size": 90.0}, "HSE06-D3 against r²SCAN+rVV10": {"on_each_member's_sign": {"agree": 0, "disagree": 1, "too_close_to_tell": 2}, "on_each_pair's_order": {"agree": 0, "disagree": 2, "too_close_to_tell": 1}, "mean_difference": 0.393, "mean_absolute_difference_as_percent_of_the_mean_size": 101.7, "mean_absolute_difference_in_changes_between_members_as_percent_of_their_mean_size": 140.0}, "ωB97M-V against r²SCAN+rVV10": {"on_each_member's_sign": {"agree": 2, "disagree": 1}, "on_each_pair's_order": {"agree": 1, "disagree": 2}, "mean_difference": 0.447, "mean_absolute_difference_as_percent_of_the_mean_size": 115.5, "mean_absolute_difference_in_changes_between_members_as_percent_of_their_mean_size": 263.3}}}]}